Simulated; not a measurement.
{"material": "Fm-3m LiI(110) on P2/c ScTaO₄(110)", "family": "junctions of semiconductors and insulators", "design": {"substrate": "ScTaO4", "film": "LiI", "fit": 1}, "method": "One abrupt interface between two stoichiometric slabs in vacuum, at 0 K, with the film strained to the substrate. Indices are on the axes of each space group's standard setting. Each crystal was relaxed beforehand in r²SCAN+rVV10 in VASP. The learned potential PET-MAD ranked its faces and endings, and with D3 chose the arrangement, and but for magnetic metals and some other magnets set the film's thinning and inner displacements and each slab's far face, which DFT holds as they are. r²SCAN+rVV10 in our DFT code (PAW, 480 eV, dipole correction) relaxed up to 6 Å on each side of the interface, and the same atoms of each slab alone, for up to three pairs of endings. The values are those of the pair with the highest work of separation less the cost of its two cuts, which is the potential's less what the bare slabs gain in DFT. Band edges are those of the unstrained bulk crystals in HSE06, plus any spin–orbit shift from r²SCAN in VASP, lined up by the atoms' potentials in each slab's middle, and followed to the interface along any field there.", "check_against_measurements": {"summary": "The valence offsets were compared with published measurements on 103 pairs, whatever face was measured, and the conduction offsets on 40, many of them derived from measured gaps. They were 0.91 and 0.93 eV off (root mean square). Half of the valence offsets were within 0.38 eV, but 19 missed by over 1 eV, and the worst by 3.9 eV. Sorted afterwards, those with a face that is said to be made neutral by a partly filled plane, or with a warning of a field, did no better than predicting no change, and those with a gap of over 6 eV were about 1.2 eV off. The work and the dipole are unchecked. About a fifth of the library was added after this comparison: most of its magnets, ordered alloys and semimetals, every crystal of over 24 atoms, and those with Pr, Nd or a noble gas.", "properties": {"valence offset": {"bar": "missed, with a mean error in a change of 0.92 eV, against a bar of 0.35 and 1.76 for predicting no change", "least_change_taken_as_resolved": "0.95 eV"}, "conduction offset": {"bar": "missed, with a mean error in a change of 0.70 eV, against a bar of 0.35 and 1.42 for predicting no change", "least_change_taken_as_resolved": "0.95 eV"}}}, "known_limit": "Our DFT code often warns that a k-mesh, which is shifted off Γ, lacks the crystal's symmetry. For 107 bulk crystals with that warning, the HSE06 gaps were within 0.1 eV of VASP's. Its effect on the slabs is untested.", "warnings": ["Nothing tests how far the two crystals would react in time, or whether this interface could be grown. Other faces, endings or oxygen contents can give very different values."], "caution": "Some of these results are doubtful; see the notes after them.", "substrate": {"formula": "ScTaO4", "space_group": "P2/c", "lattice_lengths_A": [4.803, 5.675, 5.108], "face": "(110)", "cells_in_the_ending": 1, "outer_planes_before_relaxing": "ScTaO₂, O₂ at 0.8 Å, O₂ at 2.0 Å, ScTaO₂ at 2.7 Å", "on_the_relaxed_bare_face": "each element's outermost atom lies at a depth of 0.0 Å for O, 0.6 Å for Sc and 0.7 Å for Ta", "hse06_gap_eV": 5.79, "r2scan_rvv10_gap_without_spin_orbit_coupling_eV": 4.66, "spin_orbit_coupling_included": true, "bare_ionisation_energy_eV": 8.08, "bare_electron_affinity_eV": 2.29}, "film": {"formula": "LiI", "space_group": "Fm-3m", "lattice_lengths_A": [5.97, 5.97, 5.97], "face": "(110)", "cells_in_the_ending": 1, "outer_planes_before_relaxing": "LiI, LiI at 2.1 Å", "on_the_relaxed_bare_face": "each element's outermost atom lies at a depth of 0.0 Å for I and 0.4 Å for Li", "note": "The lattice lengths are the unstrained crystal's, and the bare levels the strained film's.", "hse06_gap_eV": 4.96, "r2scan_rvv10_gap_without_spin_orbit_coupling_eV": 4.96, "spin_orbit_coupling_included": true, "bare_ionisation_energy_eV": 6.3, "bare_electron_affinity_eV": 1.34}, "fit": "3 cells of LiI(110) on 2 of ScTaO₄(110), with [1-1-2] along [1-10], in 76.0 Å² and 174 atoms; the film is strained by +1.9% and −1.4% in the plane and +0.0% along its normal", "values": {"valence_offset_eV": 2.23, "conduction_offset_eV": 1.4, "work_of_separation_J_per_m2": 0.59, "shortest_distance_across_A": 1.87, "interface_dipole_eV": 0.45, "alignment": "staggered (type II), with the lower conduction edge in ScTaO₄ and the higher valence edge in LiI"}, "standard_errors": {}, "definitions": {"valence_offset_eV": "The film's valence edge less the substrate's.", "conduction_offset_eV": "The film's conduction edge less the substrate's.", "work_of_separation_J_per_m2": "The energy to part the interface into two relaxed slabs, with the film still strained.", "shortest_distance_across_A": "The shortest distance between an atom of the substrate and one of the film.", "interface_dipole_eV": "How far joining raises the film's levels against the substrate's, from where a common vacuum level puts them."}, "search": ["the learned potential PET-MAD, with D3's dispersion, relaxed 32 placings, and has a work of separation of 0.55 J/m² for this one", "ScTaO₄ ends, before relaxing and in one cell of its face, in ScTaO₂, O₂ at 0.8 Å, O₂ at 2.0 Å, ScTaO₂ at 2.7 Å", "LiI ends, before relaxing and in one cell of its face, in LiI, LiI at 2.1 Å"], "other_endings": [], "bonding": "shortest distance across 1.87 Å (Li–O, the film's atom first); contacts within 1.17 times their covalent radii and 0.7 Å of both atoms' shortest: Li–O 5.3 per nm² at 1.87–1.94 Å, I–Sc 2.6 per nm² at 2.89–3.13 Å, I–Ta 1.3 per nm² at 3.07 Å", "structure": {"cell_A": [[-0.122, 7.434, 0.0], [-10.217, 0.0, 0.0], [0.0, 0.0, 50.4]], "symbols": "O O Sc Ta O O O O Ta Sc O O O O Sc Ta O O O O Ta Sc O O O O Sc Ta O O O O Ta Sc O O O O Sc Ta O O O O Sc Ta O O O O Sc Ta O O O O Ta Sc O O O O Sc Ta O O O O Ta Sc O O O O Sc Ta O O O O Ta Sc O O O O Sc Ta O O O O Ta Sc O O O O Sc Ta O O O O Sc Ta O O O O Sc Ta O O O O Ta Sc O O Li I Li I Li I Li I Li I Li I Li I Li I Li I Li I Li I Li I Li I Li I Li I Li I Li I Li I Li I Li I Li I Li I Li I Li I Li I Li I Li I", "substrate_atoms": 120, "positions_from_the_learned_potential_A": [[-3.29, 4.35, 6.77], [-3.74, 0.9, 6.71], [-3.51, 6.35, 7.34], [-3.76, 2.64, 7.45], [-5.49, 3.02, 7.86], [-1.76, 6.92, 7.96], [-2.88, 2.36, 9.08], [-4.5, 6.03, 9.1], [-1.08, 6.92, 9.69], [-1.08, 3.19, 9.73], [-0.23, 1.21, 9.93], [-1.99, 5.03, 9.97], [-2.73, 7.32, 10.74], [-4.44, 3.72, 10.79], [-3.61, 1.68, 11.0], [-3.64, 5.41, 11.0], [-0.16, 6.38, 11.53], [-1.89, 2.67, 11.65], [-2.89, 5.33, 12.73], [-4.57, 1.63, 12.83], [-1.09, 2.62, 13.36], [-1.16, 6.33, 13.36], [-0.33, 4.33, 13.57], [-2.02, 0.71, 13.6], [-2.73, 2.98, 14.43], [-4.53, 6.79, 14.46], [-3.71, 4.8, 14.66], [-3.65, 1.08, 14.66], [-0.17, 2.07, 15.2], [-1.98, 5.8, 15.3], [-2.89, 1.0, 16.39], [-4.69, 4.73, 16.49], [-1.22, 5.72, 17.03], [-1.16, 2.0, 17.03], [-0.33, 0.0, 17.23], [-2.14, 3.81, 17.27], [-2.85, 6.08, 18.09], [-4.53, 2.46, 18.13], [-3.71, 0.46, 18.33], [-3.77, 4.18, 18.33], [-0.29, 5.17, 18.87], [-1.98, 1.47, 18.97], [-2.97, 4.09, 20.04], [-4.72, 0.41, 20.14], [-1.24, 5.1, 20.68], [-1.21, 1.37, 20.69], [-0.41, 3.06, 20.97], [-2.25, 6.9, 20.91], [-2.86, 1.74, 21.73], [-4.65, 5.56, 21.71], [-3.84, 3.57, 21.93], [-3.89, 7.27, 21.96], [-0.37, 0.7, 22.67], [-2.08, 4.48, 22.54], [-3.22, 7.15, 23.68], [-4.58, 3.75, 23.82], [-1.22, 3.99, 24.13], [-1.43, 0.39, 24.4], [-1.45, 5.45, 25.23], [-1.8, 2.34, 24.72], [-8.39, 4.35, 6.77], [-8.85, 0.9, 6.71], [-8.62, 6.35, 7.34], [-8.87, 2.64, 7.45], [-0.38, 3.02, 7.86], [-6.87, 6.92, 7.96], [-7.98, 2.36, 9.08], [-9.61, 6.03, 9.1], [-6.19, 6.92, 9.69], [-6.19, 3.19, 9.73], [-5.34, 1.21, 9.93], [-7.1, 5.03, 9.97], [-7.84, 7.32, 10.74], [-9.55, 3.72, 10.79], [-8.72, 1.68, 11.0], [-8.75, 5.41, 11.0], [-5.27, 6.38, 11.53], [-7.0, 2.67, 11.65], [-7.99, 5.33, 12.73], [-9.68, 1.63, 12.83], [-6.2, 2.62, 13.36], [-6.26, 6.33, 13.36], [-5.44, 4.33, 13.57], [-7.13, 0.71, 13.6], [-7.83, 2.98, 14.43], [-9.64, 6.79, 14.46], [-8.82, 4.8, 14.66], [-8.76, 1.08, 14.66], [-5.28, 2.07, 15.2], [-7.09, 5.8, 15.3], [-7.99, 1.0, 16.39], [-9.8, 4.73, 16.49], [-6.32, 5.72, 17.03], [-6.26, 2.0, 17.03], [-5.44, 0.0, 17.23], [-7.25, 3.81, 17.27], [-7.96, 6.08, 18.09], [-9.64, 2.46, 18.13], [-8.82, 0.46, 18.33], [-8.88, 4.18, 18.33], [-5.4, 5.17, 18.87], [-7.09, 1.47, 18.97], [-8.11, 4.13, 20.06], [-9.81, 0.4, 20.2], [-6.38, 5.14, 20.67], [-6.35, 1.38, 20.69], [-5.59, 3.1, 20.9], [-7.38, 6.92, 20.96], [-8.0, 1.77, 21.73], [-9.77, 5.57, 21.85], [-8.87, 3.62, 21.99], [-9.0, 7.31, 22.08], [-5.4, 0.82, 22.54], [-7.14, 4.58, 22.67], [-8.21, 7.33, 23.74], [-9.62, 3.6, 23.9], [-6.25, 4.27, 24.29], [-6.28, 0.56, 24.33], [-5.97, 6.07, 24.93], [-6.92, 2.48, 24.62], [-2.14, 4.48, 43.26], [-0.48, 6.96, 43.69], [-2.08, 0.75, 41.77], [-3.87, 5.71, 41.48], [-2.15, 4.46, 39.35], [-0.49, 6.94, 39.44], [-2.08, 0.75, 37.36], [-3.86, 5.71, 37.36], [-2.14, 4.47, 35.24], [-0.48, 6.95, 35.24], [-2.08, 0.75, 33.13], [-3.86, 5.71, 33.13], [-2.17, 4.49, 31.03], [-0.55, 7.04, 31.01], [-2.11, 1.11, 28.81], [-3.83, 5.58, 28.82], [-1.53, 5.41, 27.1], [-10.07, 0.4, 26.8], [-5.59, 6.96, 43.26], [-3.8, 2.0, 43.69], [-5.53, 3.23, 41.77], [-7.2, 0.75, 41.48], [-5.6, 6.94, 39.35], [-3.81, 1.98, 39.44], [-5.53, 3.23, 37.36], [-7.19, 0.75, 37.36], [-5.59, 6.95, 35.24], [-3.8, 1.99, 35.24], [-5.53, 3.23, 33.13], [-7.19, 0.75, 33.13], [-5.58, 6.93, 31.0], [-3.8, 1.97, 31.01], [-5.55, 2.9, 28.77], [-7.15, 0.63, 29.13], [-5.58, 6.33, 26.81], [-4.27, 1.45, 26.6], [-8.91, 2.0, 43.26], [-7.25, 4.48, 43.69], [-8.98, 5.71, 41.77], [-0.42, 3.23, 41.48], [-8.92, 1.99, 39.35], [-7.26, 4.46, 39.44], [-8.97, 5.71, 37.36], [-0.42, 3.23, 37.36], [-8.91, 1.99, 35.24], [-7.25, 4.47, 35.24], [-8.97, 5.71, 33.13], [-0.42, 3.23, 33.13], [-8.9, 1.99, 30.95], [-7.22, 4.43, 31.13], [-8.85, 5.76, 29.29], [-0.52, 3.5, 29.01], [-8.7, 2.51, 25.2], [-7.52, 4.31, 27.1]], "relaxed_positions_A": [[-3.29, 4.35, 6.77], [-3.74, 0.9, 6.71], [-3.51, 6.35, 7.34], [-3.76, 2.64, 7.45], [-5.49, 3.02, 7.86], [-1.76, 6.92, 7.96], [-2.88, 2.36, 9.08], [-4.5, 6.03, 9.1], [-1.08, 6.92, 9.69], [-1.08, 3.19, 9.73], [-0.23, 1.21, 9.93], [-1.99, 5.03, 9.97], [-2.73, 7.32, 10.74], [-4.44, 3.72, 10.79], [-3.61, 1.68, 11.0], [-3.64, 5.41, 11.0], [-0.16, 6.38, 11.53], [-1.89, 2.67, 11.65], [-2.89, 5.33, 12.73], [-4.57, 1.63, 12.83], [-1.09, 2.62, 13.36], [-1.16, 6.33, 13.36], [-0.33, 4.33, 13.57], [-2.02, 0.71, 13.6], [-2.73, 2.98, 14.43], [-4.53, 6.79, 14.46], [-3.71, 4.8, 14.66], [-3.65, 1.08, 14.66], [-0.17, 2.07, 15.2], [-1.98, 5.8, 15.3], [-2.89, 1.0, 16.39], [-4.69, 4.73, 16.49], [-1.22, 5.72, 17.03], [-1.16, 2.0, 17.03], [-0.33, 0.0, 17.23], [-2.14, 3.81, 17.27], [-2.85, 6.08, 18.09], [-4.53, 2.46, 18.13], [-3.71, 0.46, 18.33], [-3.77, 4.18, 18.33], [-0.29, 5.17, 18.87], [-1.98, 1.47, 18.97], [-2.98, 4.09, 20.03], [-4.72, 0.4, 20.13], [-1.24, 5.09, 20.69], [-1.22, 1.36, 20.69], [-0.41, 3.05, 20.96], [-2.25, 6.89, 20.9], [-2.87, 1.73, 21.72], [-4.65, 5.55, 21.7], [-3.85, 3.56, 21.93], [-3.89, 7.26, 21.95], [-0.38, 0.69, 22.66], [-2.08, 4.46, 22.55], [-3.22, 7.13, 23.66], [-4.59, 3.73, 23.81], [-1.24, 3.99, 24.15], [-1.46, 0.39, 24.42], [-1.47, 5.46, 25.24], [-1.82, 2.34, 24.72], [-8.39, 4.35, 6.77], [-8.85, 0.9, 6.71], [-8.62, 6.35, 7.34], [-8.87, 2.64, 7.45], [-0.38, 3.02, 7.86], [-6.87, 6.92, 7.96], [-7.98, 2.36, 9.08], [-9.61, 6.03, 9.1], [-6.19, 6.92, 9.69], [-6.19, 3.19, 9.73], [-5.34, 1.21, 9.93], [-7.1, 5.03, 9.97], [-7.84, 7.32, 10.74], [-9.55, 3.72, 10.79], [-8.72, 1.68, 11.0], [-8.75, 5.41, 11.0], [-5.27, 6.38, 11.53], [-7.0, 2.67, 11.65], [-7.99, 5.33, 12.73], [-9.68, 1.63, 12.83], [-6.2, 2.62, 13.36], [-6.26, 6.33, 13.36], [-5.44, 4.33, 13.57], [-7.13, 0.71, 13.6], [-7.83, 2.98, 14.43], [-9.64, 6.79, 14.46], [-8.82, 4.8, 14.66], [-8.76, 1.08, 14.66], [-5.28, 2.07, 15.2], [-7.09, 5.8, 15.3], [-7.99, 1.0, 16.39], [-9.8, 4.73, 16.49], [-6.32, 5.72, 17.03], [-6.26, 2.0, 17.03], [-5.44, 0.0, 17.23], [-7.25, 3.81, 17.27], [-7.96, 6.08, 18.09], [-9.64, 2.46, 18.13], [-8.82, 0.46, 18.33], [-8.88, 4.18, 18.33], [-5.4, 5.17, 18.87], [-7.09, 1.47, 18.97], [-8.12, 4.12, 20.06], [-9.81, 0.4, 20.18], [-6.39, 5.13, 20.68], [-6.36, 1.37, 20.7], [-5.59, 3.09, 20.9], [-7.39, 6.91, 20.95], [-8.0, 1.76, 21.73], [-9.77, 5.55, 21.85], [-8.87, 3.6, 22.0], [-9.01, 7.3, 22.07], [-5.41, 0.79, 22.53], [-7.14, 4.57, 22.66], [-8.22, 7.31, 23.73], [-9.65, 3.6, 23.9], [-6.26, 4.25, 24.29], [-6.3, 0.55, 24.32], [-5.98, 6.06, 24.92], [-6.96, 2.47, 24.6], [-2.14, 4.5, 43.34], [-0.47, 6.97, 43.77], [-2.08, 0.77, 41.85], [-3.87, 5.72, 41.56], [-2.15, 4.48, 39.43], [-0.48, 6.96, 39.52], [-2.08, 0.77, 37.44], [-3.86, 5.73, 37.44], [-2.14, 4.49, 35.32], [-0.48, 6.96, 35.32], [-2.08, 0.77, 33.21], [-3.86, 5.73, 33.21], [-2.16, 4.49, 31.1], [-0.55, 7.07, 31.04], [-2.05, 1.07, 28.93], [-3.84, 5.57, 28.82], [-1.57, 5.42, 27.1], [-10.05, 0.41, 26.81], [-5.58, 6.97, 43.34], [-3.8, 2.02, 43.77], [-5.53, 3.25, 41.85], [-7.19, 0.77, 41.56], [-5.6, 6.96, 39.43], [-3.81, 2.0, 39.52], [-5.52, 3.25, 37.44], [-7.18, 0.77, 37.44], [-5.58, 6.96, 35.32], [-3.8, 2.01, 35.32], [-5.52, 3.25, 33.21], [-7.18, 0.77, 33.21], [-5.58, 6.94, 31.11], [-3.79, 1.99, 31.03], [-5.53, 2.92, 28.82], [-7.15, 0.64, 29.2], [-5.55, 6.31, 26.78], [-4.3, 1.42, 26.57], [-8.91, 2.02, 43.34], [-7.24, 4.5, 43.77], [-8.97, 5.72, 41.85], [-0.42, 3.24, 41.56], [-8.92, 2.0, 39.43], [-7.26, 4.48, 39.52], [-8.97, 5.73, 37.44], [-0.41, 3.25, 37.44], [-8.91, 2.01, 35.32], [-7.25, 4.49, 35.32], [-8.97, 5.73, 33.21], [-0.41, 3.25, 33.21], [-8.87, 2.0, 31.06], [-7.22, 4.43, 31.16], [-8.86, 5.77, 29.32], [-0.52, 3.53, 29.0], [-8.72, 2.52, 25.22], [-7.49, 4.29, 27.1]], "largest_force_eV_per_A": 0.079}, "notes_on_the_results": {"warnings": ["The joined cell has rearranged, moving an atom of O in ScTaO₄ by 1.3 Å and an atom of Li in LiI by 1.7 Å, and another search could end elsewhere.", "The crystals have begun to react or mix, and the values include that. These atoms have lost at least half of their shortest bonds to their own crystal, and are bonded to the other: 1 O of ScTaO₄ (from Sc to Li) and 1 Li of LiI (from I to O)."]}, "run_times": ["structure search with the learned potential PET-MAD and D3 (174 atoms): 433 s on 16 vCPUs (AMD EPYC).", "r²SCAN+rVV10 potentials and edges of a bulk crystal in our DFT code, 2 runs (2 to 12 atoms): 4 to 5 s each on 16 vCPUs (AMD EPYC).", "HSE06 band edges of a bulk crystal in our DFT code, 2 runs (2 to 12 atoms): 6 to 11 s each on 16 vCPUs (AMD EPYC).", "r²SCAN+rVV10 relaxation of a slab in our DFT code, 3 runs (54 to 174 atoms): 52 to 516 s each on 16 vCPUs (Intel Xeon).", "r²SCAN+rVV10 single point of a slab in our DFT code, 3 runs (54 to 174 atoms): 34 to 266 s each on 16 vCPUs (Intel Xeon)."]}